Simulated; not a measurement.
{"formula": "BiRh2O5", "space_group": "Pnma", "property": "magnetic ground state among collinear orders", "method": {"name": "r²SCAN", "program": "dft", "known_error": "On oxides and halides that come out as metals without a U in our tests, it told rightly whether a magnet has a net moment or is an antiferromagnet in 25 of 44, and gave moments to 32 of 38 that have no magnetic order. Its competing phases and elements may have used any of our builds. Put on one zero, their energies agreed within 0.13 meV per atom in nine of ten, but about one magnetic run in fifty ended in another state."}, "notes": ["The values leave out spin–orbit coupling."], "structure": {"cell": {"a": 7.125, "b": 10.056, "c": 5.131}, "sites": [["Bi", "4c", 0.2422, 0.25, 0.2229], ["Rh", "8d", 0.0789, 0.559, 0.2505], ["O", "4c", 0.379, 0.25, 0.605], ["O", "8d", 0.0212, 0.1175, 0.4033], ["O", "8d", 0.1679, 0.0487, 0.9327]], "relaxed_in": "r²SCAN", "starting_structure": "a guess, made by putting other elements into another crystal's structure, and relaxing or resizing it with learned potentials"}, "values": {"magnetic_order": "none", "kind_of_order_is_decided_in_this_method": true, "net_moment_μB_per_formula_unit": 0.0}, "ground_state": {"method": "r²SCAN", "program": "dft", "energy_above_hull_meV_per_atom": 0}, "notes_on_the_results": {"notes": ["No lower state came from starting with parallel or opposed spins.", "The ground state's Fermi level lies about 0.4 eV below a gap of about 0.9 eV, with 4 holes between them for every 32 atoms."]}}